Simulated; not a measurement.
{"formula": "Pd3Pt2Zn", "space_group": "Cmmm", "property": "Bader charges", "method": {"name": "r²SCAN, with Bader's analysis of the density", "program": "our DFT code", "known_error": "In our tests on over 100 crystals, our DFT code's and VASP's mean charges of an element differed by 0.01 e in the median, and by about 0.3 e at most, in perchlorates, where our DFT code's match a calculation with all the electrons."}, "notes": ["Sites are numbered by element in the order of the structure's list, and are given only where an element's atoms differ by 0.05 e or more.", "A Bader charge is not an oxidation state: in a salt it's usually smaller, and in an alloy it also counts how the atoms share the space.", "Our own script averages the atoms' charges, and gives any maximum of the density on a bond between two like atoms of a non-metal or metalloid to those atoms.", "Electrons between the atoms, as in an electride, count as an atom's unless the density has a maximum there.", "The values leave out spin–orbit coupling."], "structure": {"cell": {"a": 3.826, "b": 11.716, "c": 3.946}, "sites": [["Pd", "2a", 0, 0, 0], ["Pd", "4j", 0, 0.163, 0.5], ["Pt", "4i", 0, 0.3343, 0], ["Zn", "2c", 0.5, 0, 0.5]], "relaxed_in": "r²SCAN", "starting_structure": "a guess, made by putting other elements into another crystal's structure, and relaxing or resizing it with learned potentials"}, "values": {"mean_charges_e": {"Pd": -0.02, "Pt": -0.31, "Zn": 0.68}, "charges_of_unlike_sites_e": {"Pd1": -0.09, "Pd2": 0.01}, "mean_basin_volumes_Å3": {"Pd": 14.6, "Pt": 17.0, "Zn": 10.5}}, "ground_state": {"method": "r²SCAN", "program": "our DFT code", "energy_above_hull_meV_per_atom": 5, "magnetic_order": "none"}, "run_times": {"this_property": ["Our DFT code, r²SCAN single point with Bader charges (6 atoms, 972 k-points): 26 s on 4 vCPUs (AMD EPYC)."]}}